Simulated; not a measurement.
{"property": "segregation of a dopant, solute or vacancy to a planar fault", "host": "W", "host_structure": "bcc", "fault": "top of the slip by 1/2[1 1 -1] on (1 1 2)", "guest": "Au on a site of W", "series": ["Guests on sites of W at the top of the slip by 1/2[1 1 -1] on (1 1 2) in bcc W"], "definition": "A segregation energy is that of the cell with the guest at a site, less that with it at the reference, 11.1 Å from the fault's middle. A negative one means that the fault binds the guest. The crystal has slipped by 0.43 of the vector, where its energy is highest, so a negative one lowers the barrier to slip.", "method": "r²SCAN, with plane waves and PAW, in a fixed periodic cell of 102 sites, in which the faults lie 22 Å apart and the guest 9.0 Å from its images. The learned potential PET-MAD, which knows no charge, relaxed 15 starts, with the guest or its neighbours pushed off each site. r²SCAN relaxed every atom, from each ideal site, keeping each start's symmetry, with each atomic plane's centre held sideways. The plane waves faded out smoothly about a cutoff of 420 eV, with Gaussian smearing of 0.2 eV, and energies are taken to zero width. It was relaxed on 4×4×1 k-points, and its energy is on 7×7×2. The DFT code's search for lower electronic states ran on each final structure, on the coarser mesh, and included magnetic ones. PBEsol and RPBE repeated the main sites as single points on r²SCAN's structures, at 330 and 330 eV. The structures were scaled by 0.995 for PBEsol and 1.009 for RPBE, which brings the pure host to that functional's own volume. There is no spin–orbit coupling, and no vibration or temperature. Neighbours are listed out to 3.35 Å, or to 1.22 times the nearest one's distance if that is more.", "known_errors": "These segregation energies haven't been checked against measurements. Wider or longer cells, or denser k-meshes, moved the energies of ten substitutional solutes in nonmagnetic elemental metals by 0.005 eV (5%) on average, and at most by 0.02. Larger cells weren't tried in compounds. A search with three times the starts and no symmetry changed one of 13 cases drawn at random, none of them an interstitial, by over 0.01 eV. That was Ni in TiN, by 0.06, which can leave its site in several directions. A metal's expansion is an estimate, corrected by the finer mesh's stress and a guessed stiffness, and can differ by 0.05 Å from its relaxed structure's.", "doubts": ["Some of these results are doubtful; see the notes after them."], "segregation_energy_on_the_site_nearest_the_fault's_middle_eV": {"r2SCAN": -1.476, "PBEsol": -1.412, "RPBE": -1.364}, "agreement": "The methods agree on the sign. They span 0.112, or 8% of their mean size.", "sites": [{"height_ang": -0.75, "segregation_energy_eV": {"r2SCAN": -1.476, "PBEsol": -1.412, "RPBE": -1.364}, "r2SCAN": {"without_the_guest": {"neighbours_ang": "2 W at 2.713, 5 W at 2.743, 1 W at 2.869, 3 W at 3.168", "bader_charge_e": -0.03}, "neighbours_ang": "2 W at 2.726, 1 W at 2.737, 2 W at 2.771, 2 W at 2.857, 1 W at 2.880, 2 W at 3.114, 1 W at 3.134", "move_off_the_site_ang": 0.02, "bader_charge_e": -1.07, "segregation_on_the_coarser_mesh_eV": -1.518}}, {"height_ang": -2.04, "segregation_energy_eV": {"r2SCAN": -0.904, "PBEsol": -0.839, "RPBE": -0.816}, "r2SCAN": {"without_the_guest": {"neighbours_ang": "1 W at 2.736, 4 W at 2.743, 2 W at 2.747, 1 W at 2.869, 1 W at 3.162, 4 W at 3.169", "bader_charge_e": 0.03}, "neighbours_ang": "2 W at 2.768, 1 W at 2.778, 1 W at 2.786, 2 W at 2.809, 1 W at 2.824, 1 W at 2.871, 1 W at 3.095, 1 W at 3.100, 3 W at 3.211", "move_off_the_site_ang": 0.11, "bader_charge_e": -1.06, "segregation_on_the_coarser_mesh_eV": -0.94}}, {"height_ang": -3.34, "segregation_energy_eV": {"r2SCAN": -0.072}, "r2SCAN": {"without_the_guest": {"neighbours_ang": "1 W at 2.732, 2 W at 2.738, 5 W at 2.745, 1 W at 3.158, 2 W at 3.163, 3 W at 3.170", "bader_charge_e": 0.01}, "neighbours_ang": "1 W at 2.764, 2 W at 2.779, 3 W at 2.789, 2 W at 2.805, 1 W at 3.116, 2 W at 3.131, 2 W at 3.155, 1 W at 3.162", "move_off_the_site_ang": 0.03, "bader_charge_e": -1.06, "segregation_on_the_coarser_mesh_eV": -0.093}}, {"height_ang": -9.8, "segregation_energy_eV": {"r2SCAN": 0.03}, "r2SCAN": {"without_the_guest": {"neighbours_ang": "8 W at 2.744, 6 W at 3.169", "bader_charge_e": 0.0}, "neighbours_ang": "3 W at 2.789, 3 W at 2.793, 2 W at 2.798, 2 W at 3.139, 3 W at 3.144, 1 W at 3.148", "move_off_the_site_ang": 0.0, "bader_charge_e": -1.07, "segregation_on_the_coarser_mesh_eV": 0.023}}, {"height_ang": -11.09, "role": "the reference", "stands_at_eV": 0.0, "r2SCAN": {"without_the_guest": {"neighbours_ang": "8 W at 2.744, 6 W at 3.169", "bader_charge_e": 0.0}, "neighbours_ang": "6 W at 2.792, 2 W at 2.796, 6 W at 3.143", "move_off_the_site_ang": 0.0, "bader_charge_e": -1.07}}], "relaxation_volume_at_the_reference_from_the_cell's_pressure_r2SCAN_ang3": 1.4, "clean_fault_r2SCAN": {"energy_mJ_per_m2": 2019, "expansion_along_the_normal_ang": 0.19, "volume_for_each_site_ang3": 16.05}, "perfect_crystal_r2SCAN": {"space_group": "Im-3m (229)", "unstrained_cell_to_which_the_indices_refer": {"a_ang": 3.169, "b_ang": 3.169, "c_ang": 3.169, "alpha": 90.0, "beta": 90.0, "gamma": 90.0}, "bulk_modulus_at_fixed_shape_and_sites_GPa": 319}, "structures_r2SCAN": {"about": "The atoms are those nearest the guest, in Å from it, with z along the fault's normal.", "cell_ang": [[0.0, -8.963, 0.0], [8.233, 4.482, 0.0], [0.65, -2.241, 22.181]], "at_a_height_of_-0.75_ang": ["Au 0.000 0.000 0.000", "W -0.299 2.248 1.512", "W -0.300 -2.251 1.510", "W 0.909 -0.003 -2.582", "W -0.935 2.280 -1.263", "W -0.934 -2.283 -1.265", "W 0.639 -0.003 2.783", "W 2.858 -0.003 0.012", "W -2.880 -0.005 0.019", "W 1.807 2.208 -1.245", "W 1.805 -2.213 -1.244", "W -1.832 -0.002 -2.543", "W -2.116 -0.002 2.832", "W 2.468 2.276 1.542", "W 2.471 -2.282 1.541", "W -3.007 -2.240 1.527", "W -3.012 2.235 1.527", "W 3.366 -0.003 2.786", "W -0.013 2.238 -3.846", "W -0.014 -2.243 -3.847", "W 3.653 -0.003 -2.567", "W -3.659 2.234 -1.272", "W -3.660 -2.240 -1.274", "W -0.006 -4.484 0.004", "W -1.192 2.238 4.104", "W -1.192 -2.243 4.105", "W 1.548 2.237 4.109", "W 1.549 -2.242 4.109"], "at_the_reference": ["Au 0.000 0.000 0.000", "W 0.919 2.282 1.317", "W -0.919 -2.282 -1.317", "W 0.920 -2.282 1.316", "W -0.920 2.282 -1.316", "W 0.926 0.000 -2.636", "W -0.926 0.000 2.636", "W 2.796 0.000 -0.001", "W -2.796 0.000 0.001", "W 1.814 0.000 2.563", "W -1.814 0.000 -2.563", "W 1.822 -2.218 -1.282", "W -1.822 2.218 1.282", "W 1.823 2.218 -1.283", "W -1.823 -2.218 1.283", "W 3.647 -2.240 1.300", "W -3.647 2.240 -1.300", "W 3.647 2.240 1.299", "W -3.647 -2.240 -1.299", "W 0.000 4.482 0.000", "W -3.660 0.000 2.591", "W 3.660 0.000 -2.591", "W 0.001 2.243 -3.887", "W -0.001 -2.243 3.887", "W 0.001 -2.243 -3.888", "W -0.001 2.243 3.888"]}, "notes_on_the_results": {"doubts": ["The two farthest sites differ by 0.030 eV, or 2% of the largest energy near the fault, so the reference is that uncertain."]}, "run_times": ["r²SCAN relaxation of the perfect crystal, in the DFT code (1 atoms): 11 s on 8 vCPUs (AMD EPYC).", "r²SCAN single points of the perfect crystal, in the DFT code (17 atoms): 306 s on 8 vCPUs (AMD EPYC).", "r²SCAN relaxations and single points along a slip, in the DFT code, 2 runs (17 atoms): 165 to 1,400 s each on 16 vCPUs (AMD EPYC).", "a search of a guest's sites and forms on the learned potential PET-MAD (102 atoms): 37 s on 16 vCPUs (AMD EPYC).", "r²SCAN runs of the wide cell without a guest, in the DFT code, 2 runs (102 atoms): 326 to 457 s each on 16 vCPUs (AMD EPYC, Intel Xeon).", "r²SCAN relaxation and single point of a guest at one site, in the DFT code, 5 runs (102 atoms): 2,050 to 3,134 s each on 16 vCPUs (Intel Xeon).", "PBEsol search for the perfect crystal's volume, in the DFT code (1 atoms): 5 s on 8 vCPUs (AMD EPYC).", "PBEsol single points on r²SCAN's structures, in the DFT code, 3 runs (102 atoms): 516 to 1,445 s each on 16 vCPUs (AMD EPYC, AMD EPYC 9755, Intel Xeon).", "RPBE search for the perfect crystal's volume, in the DFT code (1 atoms): 5 s on 8 vCPUs (AMD EPYC).", "RPBE single points on r²SCAN's structures, in the DFT code, 3 runs (102 atoms): 577 to 636 s each on 16 vCPUs (AMD EPYC, Intel Xeon 6975P-C)."]}